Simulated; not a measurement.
{"formula": "Fr2KInCl6", "space_group": "Fm-3m", "property": "orbital make-up of the electronic states", "method": {"name": "r²SCAN+rVV10, with Löwdin's projections of the states", "program": "our DFT code", "known_error": "In our tests on 61 crystals, our DFT code and VASP agreed within 0.05 eV on a centre and 1 point on a share nine times in ten, but another choice of orbitals often changes a share by 10 to 60% of itself, and typically moves a centre by 0.1 eV, or by 0.3 for an early metal's d and 0.7 for a metal's p."}, "notes": ["Our DFT code projects the states on free atoms' orbitals, made orthogonal by Löwdin's method, and our own script averages over energy, so counts and shares are approximate.", "A shell's centre is the mean energy of the middle 80% of its filled states, over all its element's atoms, and its marks are the means around their 10% and 90% points. Its count includes its share of the bonds, so a formally empty shell has one too.", "Energies are from the valence-band top, and states are counted down to −17 eV. A shell may have gaps between its marks, so its centre is a mean and needn't be a level. Weight in a distant band can pull a mark far out, and the centre too.", "The shares of the highest filled and the lowest empty state are means over any states that are degenerate with them. Those within 0.3 eV can differ, since a flatter band nearby can outweigh that state.", "The rest of the states lies in shells that aren't named, such as most elements' outer s, or in no orbital, as between the atoms. Most metals' empty p shells aren't projected on, so their neighbours' counts and shares take in part of that weight.", "These states are calculated without spin–orbit coupling, which would split In 5p.", "The remaining notes are on the crystal's structure and ground state.", "Nearly all the compounds of Fr from which the hull is built are copies of like elements' compounds, so a missing competing phase is likelier than usual.", "The gap of a halide in r²SCAN+rVV10 is typically 25 to 35% too narrow, by our tests."], "values": {"filled_shells": {"K 3p": {"electrons_per_atom": 6.0, "centre_eV": -10.95, "lower_mark_eV": -11.2, "upper_mark_eV": -10.9}, "In 5s": {"electrons_per_atom": 0.8, "centre_eV": -5.87, "lower_mark_eV": -13.8, "upper_mark_eV": -4.2}, "In 5p": {"electrons_per_atom": 1.4, "centre_eV": null, "lower_mark_eV": null, "upper_mark_eV": -2.2}, "Cl 3p": {"electrons_per_atom": 5.6, "centre_eV": -0.89, "lower_mark_eV": -2.6, "upper_mark_eV": -0.2}}, "shares_within_0.3_eV_of_the_valence_band_top_percent": {"Cl 3p": 99, "the rest": 1}, "shares_within_0.3_eV_of_the_conduction_band_bottom_percent": {"In 5s": 45, "Cl 3p": 26, "the rest": 29}, "shares_of_the_highest_filled_state_percent": {"Cl 3p": 100}, "shares_of_the_lowest_empty_state_percent": {"In 5s": 43, "Cl 3p": 22, "the rest": 35}}, "structure": {"cell": {"a": 10.907}, "sites": [["Fr", "8c", 0.25, 0.25, 0.25], ["K", "4a", 0, 0, 0], ["In", "4b", 0.5, 0.5, 0.5], ["Cl", "24e", 0.2694, 0, 0]], "relaxed_in": "r²SCAN+rVV10", "starting_structure": "a guess, made by putting other elements into another crystal's structure, with its cell estimated from like compounds, by learned potentials and a fit to DFT's volumes"}, "ground_state": {"method": "r²SCAN+rVV10", "program": "our DFT code", "energy_above_hull_meV_per_atom": 0, "magnetic_order": "none"}, "notes_on_the_results": {"notes": ["Part of In 5p lies far down, among the s bands, which pull its lower mark down to −13.4 eV, and can pull its centre too, which comes out at −6.88 eV, so neither is given as a value.", "The highest energy at which K 3p holds most of the states is −10.87 eV, and the next band begins 5.95 eV above that."]}, "run_times": {"this_property": ["Our DFT code, r²SCAN+rVV10 single point with density of states (10 atoms, 4×4×4 k-mesh, 9×9×9 k-mesh for the density of states): 23 s on 16 vCPUs (Intel Xeon)."]}}